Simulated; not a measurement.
{"material": "Fm-3m VH₂(111) on P4₂/nmc HfO₂(001)", "family": "metals on semiconductors and insulators", "design": {"substrate": "HfO2 P4_2/nmc", "film": "VH2", "fit": 1}, "method": "One abrupt interface between two stoichiometric slabs in vacuum, at 0 K, with the film strained to the substrate. Indices are on the axes of each space group's standard setting. Each crystal was relaxed beforehand in r²SCAN+rVV10 in VASP. The learned potential PET-MAD ranked its faces and endings, and with D3 chose the arrangement, and but for magnetic metals and some other magnets set the film's thinning and inner displacements and each slab's far face, which DFT holds as they are. r²SCAN+rVV10 in our DFT code (PAW, 480 eV, dipole correction) relaxed up to 6 Å on each side of the interface, and the same atoms of each slab alone, for up to three pairs of endings. The values are those of the pair with the highest work of separation less the cost of its two cuts, which is the potential's less what the bare slabs gain in DFT. Band edges are those of the unstrained bulk crystals in HSE06, plus any spin–orbit shift from r²SCAN in VASP, lined up by the atoms' potentials in each slab's middle, and followed to the interface along any field there.", "check_against_measurements": {"summary": "The barriers were compared with published measurements on 249 pairs, whatever face was measured and with a pair's two barriers related by its measured gap, and were 0.45 eV off for electrons and 0.53 for holes (root mean square), with the largest misses on wide gaps. Their differences between two substrates under one metal beat predicting none, though for electrons only narrowly without the gaps of over 5 eV, but those between two metals on one substrate didn't: they were 0.44 eV off against 0.38, though 70% of those measured at 0.2 eV or more had the right sign. The works were compared with those of 62 pairs, mostly from liquid drops on ceramics or glass and then raised by 28% (the median by which the solid metals' calculated surface energies exceed their liquids' measured surface tensions), and were 0.76 J/m² too high on average, most of all on nitrides, SiC and diamond, and their differences were worse than predicting none (1.04 against 0.54 J/m²). The dipole is unchecked. Where two metals' barriers were calculated to differ by 0.65 eV or more, the measured difference was typically a third of that, so a ranking of metals is the calculation's, and may not hold in real contacts. The 25 electron barriers that were calculated at 0.6 eV or less, with 1.5 eV or more for holes, were 0.5 eV too low on average. About a fifth of the library was added after this comparison: most of its magnets, ordered alloys and semimetals, every crystal of over 24 atoms, and those with Pr, Nd or a noble gas. Eleven electron barriers with those metals, seven of them Cr's, were then 0.77 eV off, or 0.43 without Cr on BN, which was 2.2 eV too low. Three more were stopped unfinished.", "properties": {"electron barrier": {"bar": "missed, with an error in a change of substrate of 0.63 eV, against a bar of 0.40 and 1.31 for predicting no change", "least_change_taken_as_resolved": "0.65 eV"}, "hole barrier": {"bar": "missed, with an error in a change of substrate of 0.80 eV, against a bar of 0.40 and 1.71 for predicting no change", "least_change_taken_as_resolved": "0.8 eV"}}, "failed": {"a barrier's change between two metals on one substrate": "an error of 0.44 eV, against a bar of 0.40 and 0.38 for predicting no change", "work of separation": "an error in a change of 1.04 J/m², against a bar of 0.45 and 0.54 for predicting no change"}}, "known_limit": "Against measurements of liquid metals on crystals with a gap, this method's works of separation did worse than predicting no change. They are those of ideal, clean faces, and can be many times the measured ones, above all on diamond, SiC and nitrides.", "warnings": ["VH₂ is taken to have no magnetic order, and so has no spin here, whether or not r²SCAN would give it a moment.", "Nothing tests how far the two crystals would react in time, or whether this interface could be grown. Other faces, endings or oxygen contents can give very different values."], "substrate": {"formula": "HfO2", "space_group": "P4_2/nmc", "lattice_lengths_A": [3.564, 3.564, 5.152], "face": "(001)", "cells_in_the_ending": 1, "outer_planes_before_relaxing": "O, Hf at 1.0 Å, O at 2.1 Å, O at 2.6 Å", "on_the_relaxed_bare_face": "each element's outermost atom lies at a depth of 0.0 Å for O and 0.9 Å for Hf", "hse06_gap_eV": 6.3, "r2scan_rvv10_gap_without_spin_orbit_coupling_eV": 5.16, "spin_orbit_coupling_included": true, "bare_ionisation_energy_eV": 9.07, "bare_electron_affinity_eV": 2.77}, "film": {"formula": "VH2", "space_group": "Fm-3m", "lattice_lengths_A": [4.182, 4.182, 4.182], "face": "(111)", "cells_in_the_ending": 1, "outer_planes_before_relaxing": "H, V at 0.6 Å, H at 1.2 Å, H at 2.4 Å", "on_the_relaxed_bare_face": "each element's outermost atom lies at a depth of 0.0 Å for H and 0.8 Å for V", "note": "The lattice lengths are the unstrained crystal's, and the bare levels the strained film's.", "bare_work_function_eV": 4.52}, "fit": "5 cells of VH₂(111) on 3 of HfO₂(001), with [1-21] along [110], in 38.1 Å² and 123 atoms; the film is strained by +2.3% and −1.6% in the plane and −0.2% along its normal", "values": {"electron_barrier_eV": 1.81, "hole_barrier_eV": 4.49, "work_of_separation_J_per_m2": 0.93, "shortest_distance_across_A": 1.98, "interface_dipole_eV": -0.06}, "standard_errors": {}, "definitions": {"electron_barrier_eV": "The substrate's conduction edge less the Fermi level.", "hole_barrier_eV": "The Fermi level less the substrate's valence edge.", "work_of_separation_J_per_m2": "The energy to part the interface into two relaxed slabs, with the film still strained.", "shortest_distance_across_A": "The shortest distance between an atom of the substrate and one of the film.", "interface_dipole_eV": "How far joining raises the film's levels against the substrate's, from where a common vacuum level puts them."}, "search": ["the learned potential PET-MAD, with D3's dispersion, relaxed 32 placings, and has a work of separation of 1.28 J/m² for this one", "HfO₂ ends, before relaxing and in one cell of its face, in O, Hf at 1.0 Å, O at 2.1 Å, O at 2.6 Å", "VH₂ ends, before relaxing and in one cell of its face, in H, V at 0.6 Å, H at 1.2 Å, H at 2.4 Å"], "other_endings": [], "bonding": "shortest distance across 1.98 Å (V–O, the film's atom first); contacts within 1.17 times their covalent radii and 0.7 Å of both atoms' shortest: V–O 7.9 per nm² at 1.98–2.11 Å, H–Hf 5.2 per nm² at 2.13–2.31 Å", "structure": {"cell_A": [[3.564, 3.564, 0.0], [-7.128, 3.564, 0.0], [0.0, 0.0, 40.96]], "symbols": "O Hf O O Hf O O Hf O O Hf O O Hf O O Hf O O Hf O O Hf O O Hf O O Hf O O Hf O O Hf O O Hf O O Hf O O Hf O O Hf O O Hf O O Hf O O Hf O O Hf O O Hf O H V H H V H H V H H V H H V H H V H H V H H V H H V H H V H H V H H V H H V H H V H H V H H V H H V H H V H H V H H V H", "substrate_atoms": 63, "positions_from_the_learned_potential_A": [[-1.81, 3.57, 6.78], [-1.8, 5.35, 7.73], [-3.59, 5.36, 8.66], [-1.8, 3.57, 9.39], [-3.59, 3.56, 10.37], [-3.57, 5.35, 11.36], [-1.78, 3.56, 11.96], [-1.78, 5.35, 12.98], [-3.56, 5.35, 14.01], [-1.78, 3.56, 14.51], [-3.56, 3.56, 15.55], [-3.56, 5.35, 16.59], [-1.78, 3.56, 17.09], [-1.78, 5.35, 18.13], [-3.55, 5.35, 19.19], [-1.83, 3.44, 19.83], [-3.59, 3.52, 20.84], [-3.5, 5.38, 21.76], [-2.13, 3.48, 22.64], [-1.79, 5.33, 23.43], [-3.71, 5.99, 24.2], [-5.37, 3.57, 6.78], [1.76, 1.79, 7.73], [-0.02, 1.79, 8.66], [-5.37, 3.57, 9.39], [3.54, 3.56, 10.37], [-0.0, 1.78, 11.36], [-5.34, 3.56, 11.96], [1.78, 1.78, 12.98], [0.0, 1.78, 14.01], [-5.35, 3.56, 14.51], [0.0, 0.0, 15.55], [0.0, 1.78, 16.59], [-5.35, 3.56, 17.09], [1.78, 1.78, 18.13], [0.01, 1.77, 19.18], [-5.33, 3.57, 19.78], [3.53, 3.54, 20.67], [-0.03, 1.77, 21.75], [-5.2, 3.58, 22.54], [1.77, 1.85, 23.25], [0.05, 1.92, 24.26], [1.76, 3.57, 6.78], [-1.8, 1.79, 7.73], [-0.02, 5.36, 8.66], [1.76, 3.57, 9.39], [-0.02, 3.56, 10.37], [-0.0, 5.35, 11.36], [1.78, 3.56, 11.96], [-1.78, 1.78, 12.98], [-0.0, 5.35, 14.01], [1.78, 3.56, 14.51], [0.0, 3.56, 15.55], [-0.0, 5.35, 16.59], [1.78, 3.56, 17.09], [-1.78, 1.78, 18.13], [-0.02, 5.25, 19.18], [1.8, 3.55, 19.64], [0.04, 3.55, 20.64], [-0.3, 5.23, 21.74], [1.74, 3.59, 22.19], [-1.71, 1.7, 23.35], [0.1, 4.86, 24.23], [-3.74, 4.5, 34.18], [-4.93, 3.31, 33.41], [-5.43, 4.95, 32.89], [-4.94, 3.31, 31.67], [-5.43, 4.96, 31.06], [-3.78, 4.47, 30.48], [-5.44, 4.96, 29.26], [-3.78, 4.51, 28.71], [-4.97, 3.27, 28.16], [-3.75, 4.52, 26.92], [-4.93, 3.28, 26.42], [-5.37, 4.82, 25.62], [1.25, 3.07, 34.18], [0.06, 1.88, 33.41], [-0.44, 3.52, 32.89], [0.05, 1.88, 31.67], [-0.44, 3.53, 31.06], [1.21, 3.04, 30.48], [-0.43, 3.52, 29.26], [1.21, 3.04, 28.61], [-0.0, 1.83, 28.07], [1.24, 3.03, 26.78], [-0.02, 1.83, 26.23], [-0.61, 3.48, 25.8], [-6.59, 3.78, 34.18], [-4.22, 6.16, 33.41], [-1.15, 0.67, 32.89], [-4.22, 6.16, 31.67], [-1.15, 0.68, 31.06], [-6.63, 3.75, 30.48], [-1.16, 0.66, 29.25], [-6.65, 3.76, 28.65], [-4.27, 6.12, 28.04], [-6.61, 3.74, 26.83], [-4.19, 6.09, 26.18], [2.28, 4.19, 25.61], [-0.89, 5.21, 34.18], [-2.08, 4.02, 33.41], [-2.57, 5.66, 32.89], [-2.08, 4.02, 31.67], [-2.58, 5.67, 31.06], [-0.93, 5.18, 30.48], [-2.56, 5.68, 29.27], [-0.89, 5.18, 28.71], [-2.12, 3.99, 28.19], [-0.91, 5.19, 26.94], [-2.14, 3.96, 26.46], [-2.29, 5.53, 25.64], [-1.6, 2.36, 34.18], [0.77, 4.73, 33.41], [-3.29, 2.81, 32.89], [0.77, 4.74, 31.67], [-3.29, 2.82, 31.06], [-1.64, 2.33, 30.48], [-3.27, 2.84, 29.27], [-1.63, 2.31, 28.67], [0.73, 4.68, 28.05], [-1.67, 2.28, 26.88], [0.66, 4.72, 26.2], [-3.33, 2.92, 25.69]], "relaxed_positions_A": [[-1.81, 3.57, 6.78], [-1.8, 5.35, 7.73], [-3.59, 5.36, 8.66], [-1.8, 3.57, 9.39], [-3.59, 3.56, 10.37], [-3.57, 5.35, 11.36], [-1.78, 3.56, 11.96], [-1.78, 5.35, 12.98], [-3.56, 5.35, 14.01], [-1.78, 3.56, 14.51], [-3.56, 3.56, 15.55], [-3.56, 5.35, 16.59], [-1.78, 3.56, 17.09], [-1.78, 5.35, 18.13], [-3.55, 5.27, 19.15], [-1.83, 3.41, 19.82], [-3.6, 3.56, 20.82], [-3.56, 5.4, 21.72], [-2.19, 3.51, 22.62], [-1.83, 5.37, 23.37], [-3.71, 5.98, 24.18], [-5.37, 3.57, 6.78], [1.76, 1.79, 7.73], [-0.02, 1.79, 8.66], [-5.37, 3.57, 9.39], [3.54, 3.56, 10.37], [-0.0, 1.78, 11.36], [-5.34, 3.56, 11.96], [1.78, 1.78, 12.98], [0.0, 1.78, 14.01], [-5.35, 3.56, 14.51], [0.0, 0.0, 15.55], [0.0, 1.78, 16.59], [-5.35, 3.56, 17.09], [1.78, 1.78, 18.13], [0.02, 1.78, 19.15], [-5.35, 3.53, 19.73], [3.55, 3.59, 20.73], [-0.09, 1.81, 21.73], [-5.29, 3.62, 22.44], [1.75, 1.86, 23.3], [-0.01, 1.87, 24.24], [1.76, 3.57, 6.78], [-1.8, 1.79, 7.73], [-0.02, 5.36, 8.66], [1.76, 3.57, 9.39], [-0.02, 3.56, 10.37], [-0.0, 5.35, 11.36], [1.78, 3.56, 11.96], [-1.78, 1.78, 12.98], [0.0, 5.35, 14.01], [1.78, 3.56, 14.51], [0.0, 3.56, 15.55], [0.0, 5.35, 16.59], [1.78, 3.56, 17.09], [-1.78, 1.78, 18.13], [-0.02, 5.2, 19.12], [1.83, 3.53, 19.65], [0.05, 3.56, 20.65], [-0.32, 5.26, 21.68], [1.7, 3.6, 22.23], [-1.79, 1.73, 23.37], [0.02, 4.85, 24.2], [-3.76, 4.46, 34.21], [-4.96, 3.27, 33.44], [-5.45, 4.91, 32.92], [-4.96, 3.27, 31.7], [-5.45, 4.92, 31.1], [-3.8, 4.43, 30.51], [-5.46, 4.92, 29.28], [-3.79, 4.46, 28.72], [-5.0, 3.25, 28.16], [-3.78, 4.51, 26.9], [-4.94, 3.24, 26.42], [-5.37, 4.76, 25.51], [1.23, 3.03, 34.21], [0.03, 1.84, 33.44], [-0.46, 3.48, 32.92], [0.03, 1.84, 31.7], [-0.46, 3.49, 31.1], [1.19, 3.0, 30.51], [-0.45, 3.49, 29.29], [1.18, 3.0, 28.66], [-0.02, 1.79, 28.06], [1.21, 3.0, 26.8], [-0.05, 1.81, 26.22], [-0.61, 3.46, 25.81], [-6.61, 3.74, 34.21], [-4.24, 6.12, 33.44], [-1.17, 0.63, 32.92], [-4.25, 6.12, 31.7], [-1.18, 0.64, 31.1], [-6.66, 3.72, 30.51], [-1.18, 0.62, 29.27], [-6.67, 3.72, 28.67], [-4.29, 6.1, 28.04], [-6.62, 3.71, 26.78], [-4.25, 6.06, 26.19], [2.22, 4.15, 25.56], [-0.91, 5.17, 34.21], [-2.1, 3.98, 33.44], [-2.6, 5.62, 32.92], [-2.11, 3.98, 31.7], [-2.6, 5.63, 31.1], [-0.95, 5.14, 30.51], [-2.57, 5.65, 29.29], [-0.9, 5.16, 28.73], [-2.12, 3.96, 28.21], [-0.95, 5.17, 26.94], [-2.19, 3.95, 26.47], [-2.14, 5.47, 25.48], [-1.62, 2.32, 34.21], [0.75, 4.69, 33.44], [-3.31, 2.77, 32.92], [0.74, 4.7, 31.7], [-3.31, 2.78, 31.1], [-1.67, 2.29, 30.51], [-3.29, 2.81, 29.3], [-1.65, 2.28, 28.71], [0.71, 4.64, 28.06], [-1.69, 2.27, 26.9], [0.62, 4.72, 26.21], [-3.36, 2.96, 25.59]], "largest_force_eV_per_A": 0.063}, "run_times": ["structure search with the learned potential PET-MAD and D3 (123 atoms): 225 s on 16 vCPUs (AMD EPYC).", "r²SCAN+rVV10 potentials and edges of a bulk crystal in our DFT code (6 atoms): 4 s on 16 vCPUs (AMD EPYC).", "HSE06 band edges of a bulk crystal in our DFT code (6 atoms): 7 s on 16 vCPUs (AMD EPYC).", "r²SCAN+rVV10 relaxation of a slab in our DFT code, 3 runs (60 to 123 atoms): 32 to 473 s each on 16 vCPUs (Intel Xeon).", "r²SCAN+rVV10 single point of a slab in our DFT code, 3 runs (60 to 123 atoms): 32 to 380 s each on 16 vCPUs (Intel Xeon)."]}